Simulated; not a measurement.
{"formula": "ScPtSi3", "space_group": "Cmmm", "property": "Bader charges", "method": {"name": "r²SCAN, with Bader's analysis of the density", "program": "our DFT code", "known_error": "In our tests on over 100 crystals, our DFT code's and VASP's mean charges of an element differed by 0.01 e in the median, and by about 0.3 e at most, in perchlorates, where our DFT code's match a calculation with all the electrons."}, "notes": ["Sites are numbered by element in the order of the structure's list, and are given only where an element's atoms differ by 0.05 e or more.", "A Bader charge is not an oxidation state: in a salt it's usually smaller, and in an alloy it also counts how the atoms share the space.", "Our own script averages the atoms' charges, and gives any maximum of the density on a bond between two like atoms of a non-metal or metalloid to those atoms.", "Electrons between the atoms, as in an electride, count as an atom's unless the density has a maximum there.", "The values leave out spin–orbit coupling."], "structure": {"cell": {"a": 4.004, "b": 21.344, "c": 3.955}, "sites": [["Sc", "4i", 0, 0.1734, 0], ["Pt", "4j", 0, 0.3858, 0.5], ["Si", "4i", 0, 0.4458, 0], ["Si", "4j", 0, 0.0546, 0.5], ["Si", "4j", 0, 0.2775, 0.5]], "relaxed_in": "r²SCAN", "starting_structure": "a guess, made by putting other elements into another crystal's structure, and relaxing or resizing it with learned potentials"}, "values": {"mean_charges_e": {"Sc": 1.62, "Pt": -2.71, "Si": 0.36}, "charges_of_unlike_sites_e": {"Si1": 0.74, "Si2": 0.66, "Si3": -0.31}, "mean_basin_volumes_Å3": {"Sc": 11.6, "Pt": 26.5, "Si": 15.4}}, "ground_state": {"method": "r²SCAN", "program": "our DFT code", "energy_above_hull_meV_per_atom": 91, "magnetic_order": "none"}, "run_times": {"this_property": ["Our DFT code, r²SCAN single point with Bader charges (10 atoms, 528 k-points): 31 s on 4 vCPUs (AMD EPYC)."]}}